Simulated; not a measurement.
{"film": "amorphous In–Ga–Zn oxide (In:Ga:Zn = 1:2:1)", "defect": "one added F", "series": "Added F atoms in amorphous In–Ga–Zn oxide (In:Ga:Zn = 1:2:1), from site to site", "method": "Plane-wave PAW DFT in our DFT code, at the one k-point (¼, ¼, ¼) and at the film's own fixed lattice. r²SCAN found the structures, with the middle of a smooth cutoff at 330 eV in the searches and then at 540 eV. HSE06, DD-PBE0 and HISS are single points at those structures, at 510 eV. DD-PBE0 has 1/ε∞ = 0.287 of exact exchange, by the film's calculated ε∞, and HISS is a double range-separated hybrid. An even number of electrons was relaxed without spin, and then tested for a lower magnetic state in r²SCAN, but not in the hybrids. \"HSE06, relaxed\" is no single point, but has each structure converged again in HSE06. At each charge DFT relaxed starting structures about the site. Where a first round of those gave a form of the wanted sort, with an even number of electrons, a learned potential proposed more. The lowest form of that sort was taken, which needn't be the lowest in the cell. Where hops were searched, it then settled, step by step, into any lower minimum that it reaches with its charge kept, either over less than 0.2 eV or, if that minimum is no hop away, by a way no higher than its lowest hop. The film wasn't annealed about it. Only the ion F⁻ was searched, between the film's atoms or in the place of an O that it pushes out. The first starts lay within about 3.5 Å of the chosen O, and were followed wherever they relaxed to. A hop moves the defect by over 1.5 Å, or changes which anions are bonded to each other. It keeps its charge all the way, and in r²SCAN has a barrier back of at least 0.15 eV. Ways on which the charge leaves for a band weren't aimed at, and don't count. A move of under 2.5 Å counts only if the ion both loses a metal and gains one. Changing places with an O was hardly searched. A hop may only cross the void that it's in, and leaving that can take several times as much, so the lowest doesn't show how mobile it is. A hop's barrier is r²SCAN's highest saddle over the start, with no zero-point energy or correction for images. Where it has several, those within 0.1 eV of that one were tested too, and some lower ones, as where its prefactor is large. Its rate adds the waiting time over any of them that lengthens the wait by a quarter or more in some method. An untested one may still be the slowest. A rate is along that one way, and counts no time in any minimum but the start. A hop's end may fall further. A single hop may be undone, so these aren't the activation energies of diffusion. Climbing-image nudged elastic bands (NEBs) ran towards the likeliest neighbouring minima. A saddle was sought at each hump, and any that converged was relaxed down both sides, until saddles, or NEBs with no hump, joined the two ends, or a few rounds had run. The lowest hops found are given, with each sort of end in turn. Rates are from harmonic transition-state theory with quantum modes and no thermal expansion, times Skodje and Truhlar's tunnelling factor for a parabolic barrier. A prefactor is one saddle's rate divided by exp(−barrier/kT), so it includes the zero-point energy, which the barrier leaves out. Every method's rate has r²SCAN's prefactor, in which any other mode within 15 cm⁻¹ of zero counts as 15. The modes are the whole cell's, at the lower cutoff. Structures and charges are r²SCAN's. A way that was still unjoined after a few rounds of NEBs was dropped, unless those put it under every joined hop, in which case more were run. In, Ga and Zn count as bonded to O, F or N within 2.65, 2.35 and 2.5 Å, and to Cl within 0.35 more. Two anions are bonded within 2.1 Å, or 2.3 with Cl. A metal's count of O leaves out an added O₂. Its bond to O is broken or made if it passes that length by 0.15 Å on both sides.", "film's_making": "The film is modelled by 8 cubic, periodic and stoichiometric cells of 171 atoms, with no surface and no hydrogen of their own. A learned potential cooled each from a melt, at 10 K/ps from 1,900 to 700 K, at no pressure. r²SCAN relaxed the cells to zero pressure, though a cube keeps a shear stress of about 1 GPa, and aged them: it put a vacancy (neutral, and +2) or a proton at each O, or a hydride beside each metal atom, relaxed, undid that and relaxed again, and kept any form that was over 0.04 eV lower with no O–O or metal–metal bond. A wider search can still find lower ones. A sputtered or ALD film isn't made so, and its structure may differ.", "known_errors": "At 14 sites of seven such defects in two compositions, r²SCAN's search was repeated with about twice the starts and paths. Two, of F and Cl in an O's place, found lower starts and hadn't ended. Of the others' 14 lowest barriers, eight stayed within 0.05 eV, and six fell, by 3 to 23%, so a lower hop is often missed. Converged again in cells four times as large, in r²SCAN at the lower cutoff, 13 barriers moved by 0.06 eV (root mean square; 4% of their mean), and one of them by about 20%. Another, which moves 26 atoms, didn't converge there. At the same structures, 94 r²SCAN barriers, none of them O₂'s, differed in VASP by 0.05 eV (root mean square; 4% of their mean), and the oxide ion's by 9%. Against the RPA at the same structures, 131 barriers of F, Cl, N₂ and the oxide ion differed by 8% in r²SCAN, 4% in HSE06, 5% in DD-PBE0 and 14% in HISS (root mean squares, over their mean of 1.3 eV). These defects' prefactors weren't tested, and nor was the harmonic approximation.", "lab_check": "We know of no measured barrier or rate that is surely this defect's, so these values are unchecked.", "cell": {"atoms": "In18 Ga36 Zn18 O99", "side_Å": 12.83, "film's_density_g/cm³": 5.66}, "site": "cell 3, site 150, an O that was chosen at random, apart from its cell's others", "charges": [{"charge": "−1", "start": {"it_is": "a fluoride ion", "its_anions": [{"atom": "F", "its_metals_(and_how_many_O_each_has)": "Zn at 1.97 Å (3 O), Ga at 1.99 Å (4 O), Zn at 2.10 Å (4 O)", "Bader_charge_e": -0.79}]}, "search": "21 relaxations at neighbouring places, 22 NEBs and 23 saddles, some of which may be the same", "hops": [{"hop": "F moves to another place", "its_move_Å": 2.99, "its_metals": {"kept": "Zn", "lost": "GaZn", "gained": "In2"}, "saddles_on_the_way": 2, "film's_change": {"furthest_move": "F by 2.99 Å", "move_over_0.5_Å": "1 F and 2 O", "bonds_made": "1 Zn–O"}, "saddle": {"its_unstable_mode_moves_most": "F", "its_anions": [{"atom": "F", "its_metals_(and_how_many_O_each_has)": "Zn at 2.03 Å (4 O), In at 2.50 Å (6 O)", "Bader_charge_e": -0.81}], "atoms_within_3.5_Å_of_the_moving_F_xyz": "F 0.00 0.00 0.00; Zn 1.78 0.17 0.98; Ga 0.37 0.95 -2.16; In -2.15 0.93 -0.89; O -0.48 2.22 -1.12; O -1.93 -1.12 -1.48; O 2.41 -1.29 -0.14; O -1.21 0.08 2.66; O 0.83 -0.69 -2.76; In -0.42 -1.92 2.35; O 1.44 1.58 2.21; O 1.62 -1.44 2.40; O 0.40 -3.19 0.80; Ga -2.59 -2.21 -0.19; O -2.55 2.15 0.88; Ga -2.79 0.69 1.98", "imaginary_wavenumber_cm⁻¹": 117}, "end": {"it_is": "a fluoride ion", "its_anions": [{"atom": "F", "its_metals_(and_how_many_O_each_has)": "Zn at 2.13 Å (3 O), In at 2.30 Å (5 O), In at 2.45 Å (5 O)", "Bader_charge_e": -0.81}]}, "end_over_the_start_eV": {"r²SCAN": 0.16, "HSE06": 0.18, "DD-PBE0": 0.19, "HISS": 0.21, "HSE06, relaxed": 0.18}, "barrier_eV": {"r²SCAN": 0.48, "HSE06": 0.49, "DD-PBE0": 0.51, "HISS": 0.54, "HSE06, relaxed": 0.5}, "barrier's_range_across_methods": {"eV": 0.06, "percent_of_their_mean": 12}, "zero-point_change_eV": -0.01, "rates": {"100 °C": {"prefactor_THz": 3.7, "log10_of_the_rate_per_second": {"r²SCAN": 6.1, "HSE06": 5.9, "DD-PBE0": 5.6, "HISS": 5.2, "HSE06, relaxed": 5.9}, "range_in_decades": 0.8}, "250 °C": {"prefactor_THz": 3.6, "log10_of_the_rate_per_second": {"r²SCAN": 7.9, "HSE06": 7.8, "DD-PBE0": 7.6, "HISS": 7.3, "HSE06, relaxed": 7.8}, "range_in_decades": 0.6}, "400 °C": {"prefactor_THz": 3.6, "log10_of_the_rate_per_second": {"r²SCAN": 9.0, "HSE06": 8.9, "DD-PBE0": 8.7, "HISS": 8.5, "HSE06, relaxed": 8.8}, "range_in_decades": 0.5}}}, {"hop": "F moves to another place", "its_move_Å": 3.53, "its_metals": {"kept": "none", "lost": "GaZn2", "gained": "Ga2"}, "saddles_on_the_way": 1, "film's_change": {"furthest_move": "F by 3.53 Å", "move_over_0.5_Å": "1 F, 3 O and 1 Zn", "bonds_broken": "1 Zn–O", "bonds_made": "2 Zn–O"}, "saddle": {"its_unstable_mode_moves_most": "F", "its_anions": [{"atom": "F", "its_metals_(and_how_many_O_each_has)": "Zn at 1.97 Å (4 O), In at 2.42 Å (6 O)", "Bader_charge_e": -0.82}], "atoms_within_3.5_Å_of_the_moving_F_xyz": "F 0.00 0.00 0.00; Zn 0.66 1.66 0.83; In -0.79 -2.28 0.15; O -2.20 -0.97 -0.65; Ga -2.40 0.76 -0.19; O 1.41 1.94 -0.97; O -1.30 2.18 -0.63; O 1.38 -2.22 0.03; O -0.57 -1.45 2.16; Ga -0.07 1.82 -2.00; O 1.08 0.64 2.49; In 1.60 -1.32 1.96; O -0.37 -2.49 -2.00; Ga 2.34 -1.67 -1.50; O -0.78 0.56 -3.11; Zn -0.76 0.05 3.36", "imaginary_wavenumber_cm⁻¹": 59}, "end": {"it_is": "a fluoride ion", "its_anions": [{"atom": "F", "its_metals_(and_how_many_O_each_has)": "Ga at 1.99 Å (4 O), Ga at 2.04 Å (4 O)", "Bader_charge_e": -0.82}]}, "end_over_the_start_eV": {"r²SCAN": 0.54, "HSE06": 0.59, "DD-PBE0": 0.62, "HISS": 0.72, "HSE06, relaxed": 0.58}, "barrier_eV": {"r²SCAN": 0.83, "HSE06": 0.89, "DD-PBE0": 0.91, "HISS": 0.99, "HSE06, relaxed": 0.89}, "barrier's_range_across_methods": {"eV": 0.16, "percent_of_their_mean": 18}, "zero-point_change_eV": -0.02, "rates": {"100 °C": {"prefactor_THz": 21.0, "log10_of_the_rate_per_second": {"r²SCAN": 2.1, "HSE06": 1.4, "DD-PBE0": 1.1, "HISS": 0.0, "HSE06, relaxed": 1.3}, "range_in_decades": 2.2}, "250 °C": {"prefactor_THz": 20.0, "log10_of_the_rate_per_second": {"r²SCAN": 5.3, "HSE06": 4.8, "DD-PBE0": 4.6, "HISS": 3.8, "HSE06, relaxed": 4.7}, "range_in_decades": 1.5}, "400 °C": {"prefactor_THz": 20.0, "log10_of_the_rate_per_second": {"r²SCAN": 7.1, "HSE06": 6.7, "DD-PBE0": 6.5, "HISS": 5.9, "HSE06, relaxed": 6.6}, "range_in_decades": 1.2}}}], "barriers_of_the_other_hops_that_were_found,_in_r²SCAN_at_the_lower_cutoff_eV": [1.37, 1.43, 1.51, 2.1]}], "note_on_the_runs": "A run of rough relaxations has up to four, with the time of all and the steps of the longest.", "run_times": ["rough r²SCAN relaxations of a search, in our DFT code, 6 runs (172 atoms): 178 to 1,032 s each on 4 vCPUs (AMD EPYC, Intel Xeon).", "rough r²SCAN bands, with their saddles and descents, in our DFT code, 22 runs (172 atoms): 211 to 11,777 s each on 4 vCPUs (AMD EPYC, Intel Xeon).", "r²SCAN saddle search and single point, in our DFT code, 2 runs (172 atoms): 304 to 331 s each on 8 vCPUs (AMD EPYC, Intel Xeon).", "single points in HSE06, DD-PBE0, HISS, with the search for lower states, in our DFT code, 4 runs (172 atoms): 1,054 to 2,180 s each on 16 vCPUs (Intel Xeon).", "HSE06 saddle search and single point, in our DFT code, 2 runs (172 atoms): 849 to 2,138 s each on 16 vCPUs (AMD EPYC, Intel Xeon).", "r²SCAN relaxation and single point, in our DFT code, 2 runs (172 atoms): 333 to 638 s each on 8 vCPUs (Intel Xeon).", "HSE06 relaxation and single point, in our DFT code, 2 runs (172 atoms): 587 to 765 s each on 16 vCPUs (AMD EPYC, Intel Xeon).", "the whole cell's rough r²SCAN force constants, by finite differences, in our DFT code, 2 runs (172 atoms): 14,635 to 18,204 s each on 4 vCPUs (AMD EPYC).", "the whole cell's rough r²SCAN force constants, by finite differences, in our DFT code (172 atoms): 225 s on one H100."]}